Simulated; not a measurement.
{"property": "how strain changes a point defect's energies", "host": "monoclinic HfO2", "formula": "HfO2", "defect": "Sr on a site of Hf paired with Ta on a site of Hf", "symbol": "Sr_Hf–Ta_Hf", "method": "Plane-wave PAW DFT, in a supercell of 144 sites with one k-point away from Γ, Gaussian smearing of 0.01 eV and no symmetry, at 0 K and without vibrations, dispersion or spin–orbit coupling. Each charge starts from its own lowest site, structure and spin, which a search of many sites, rebonded shapes and random moves had found in r²SCAN and HSE06, without strain and with an older build. HSE06 relaxed the atoms to 0.005 eV/Å without strain, and to 0.01 at each strain of the series. DD-r²SCAN and r²SCAN each moved the atoms again, without strain. Each method has its own lattice and elastic constants, and its cutoff's middle is 510 eV in HSE06, 570 eV in DD-r²SCAN and 570 eV in r²SCAN. DD-r²SCAN is a dielectric-dependent global hybrid on r²SCAN, whose 22.0% of exact exchange is the inverse of r²SCAN's optical permittivity. Each relaxed cell was searched for lower electronic states, with an open shell's net spin held. A strained one starts from the unstrained structure and magnetic order, so another form may come lower under strain. Dipoles come from the stress less the perfect supercell's, averaged over the defect's own symmetry. Charged formation energies have Kumagai and Oba's correction, with r²SCAN's static permittivity and its slope in the strain. Their dipoles take the band edge's own slope, in place of the program's estimated offset.", "known_error": "Against measurements, and as a share of their mean size, HSE06 missed the volumes of 12 dopants in Si, Ge, GaAs and diamond by 20% on average, the pressure shifts of 16 levels in Si, Ge, GaAs and InP by 19%, and the traceless dipoles of 6 defects in Si and diamond by 26%, with every clear sign right. Most of those levels' shifts are largely the band's own. No other host was checked, and so no oxide or nitride.", "definitions": "Strain and stress are positive in tension. The conventional cell's a lies along x and its b in the plane of x and y, and tensors are listed as xx, yy, zz, yz, xz and xy. The elastic dipole is minus the formation energy's slope in the strain, with the atoms' chemical potentials fixed. The relaxation volume is that energy's slope in the pressure, where 1 Å³ is 6.24 meV/GPa. It's the crystal's change of volume at a fixed number of sites. An atom's listed neighbours are only its nearest, and may leave out bonds that are over about a tenth longer. A charged defect's values depend on where its electrons go, and have the Fermi level tied to the valence band's top unless they name the conduction band. Where a strain splits either edge, dipoles and slopes take its mean, while the series takes the highest valence state and the lowest conduction one. Under biaxial strain the crystal is a film on the named plane with a free face, and under uniaxial stress a bar along the named direction with free sides, both by linear elasticity. The values hold only for the printed form and its copies under the host's symmetry. Any form on an unlike site or along an unlike bond wasn't strained, though it can lie close in energy and have slopes of the other sign.", "notes": ["With a lower form at another charge, the charge 0 is never the lowest in HSE06, at any Fermi level in the gap.", "By the search it can also take the charge -3, +1 and +2, at which it wasn't strained.", "All the methods share a supercell and k-point that needn't have the host's symmetry. Where an unpaired electron has nearly equal orbitals to choose from, that can pick one or turn the dipole."], "host_crystal": {"space_group": "P2_1/c", "a_b_c_Å": {"HSE06": [5.127, 5.174, 5.302], "DD-r²SCAN": [5.102, 5.164, 5.274], "r²SCAN": [5.113, 5.182, 5.295]}, "β_in_HSE06_degrees": 99.6, "volume_per_atom_Å3": {"HSE06": 11.56, "DD-r²SCAN": 11.42, "r²SCAN": 11.53}, "bulk_modulus_GPa": {"HSE06": 209, "DD-r²SCAN": 202, "r²SCAN": 195}, "elastic_constants_in_HSE06_GPa": {"C11": 358, "C12": 180, "C13": 107, "C15": 45, "C22": 421, "C23": 174, "C25": -9, "C33": 305, "C35": 2, "C44": 97, "C46": -11, "C55": 101, "C66": 141}, "band_gap_eV": {"HSE06": 5.72, "DD-r²SCAN": 6.59, "r²SCAN": 4.59}, "gap_under_pressure_meV_per_GPa": {"HSE06": 0.4, "DD-r²SCAN": 7.8, "r²SCAN": 5.4}, "dipole_to_add_per_unit_charge_for_the_conduction_band_in_HSE06_eV": [0.9, 1.7, -2.1, 0.0, -2.7, 0.0]}, "states": [{"charge": 0, "net_spin_μB": 1, "structure_in_HSE06": {"point_group_within_0.04_Å": "1", "in_words": "One Sr has 7 O at 2.31 to 2.47 Å and 1 Hf at 3.34 Å, and lies 0.16 Å from a site of Hf, which in the perfect crystal has 7 neighbours at a mean 2.15 Å. One Ta has 7 O at 1.86 to 2.23 Å, and lies on a site of Hf, which in the perfect crystal has 7 neighbours at a mean 2.15 Å. The host's other largest moves are O by 0.52 Å. The largest moments, in μB, are 0.51 on O and 0.40 on O.", "nearest_atoms_Å": ["Sr -1.41 -1.38 0.21", "Ta 1.40 1.38 -0.21", "O -0.17 0.43 -0.50", "O 0.29 2.83 0.48", "O 2.05 -0.02 1.17", "O 0.73 2.00 -2.08", "O 2.95 2.43 -1.13", "O 2.46 -0.18 -1.39", "O 2.52 2.40 1.43", "O -2.29 -2.89 -1.33", "O 0.72 -2.34 0.61", "O -0.70 -0.58 2.34", "O -2.73 -2.95 1.50", "O -2.66 -0.14 -1.51", "O -3.18 -0.07 1.32", "Hf 0.94 -1.65 2.57", "O 2.58 -2.73 1.49"]}, "Bader_charges_and_volumes_in_HSE06": "Sr +1.61 e and 14.3 Å³; Ta +3.08 e and 9.0 Å³; the perfect host's Hf +2.77 e and 9.8 Å³; the perfect host's O -1.39 e and 12.5 Å³", "elastic_dipole_eV": {"HSE06": [11.7, 17.2, 13.3, 1.1, 0.8, 5.1], "DD-r²SCAN": [11.0, 17.3, 11.3, 1.2, 1.3, 4.9], "r²SCAN": [11.6, 17.2, 12.4, 0.9, 1.3, 5.2]}, "relaxation_volume_Å3": {"HSE06": 10.0, "DD-r²SCAN": 8.9, "r²SCAN": 9.9}, "slopes_of_the_formation_energy": {"meV_per_%_of_biaxial_strain": {"(0 0 1)": {"HSE06": -163, "DD-r²SCAN": -171, "r²SCAN": -167}}, "meV_per_%_of_strain_under_uniaxial_stress": {"[1 0 0]": {"HSE06": -30, "DD-r²SCAN": -26, "r²SCAN": -31}}}}, {"charge": -1, "net_spin_μB": 0, "structure_in_HSE06": {"point_group_within_0.1_Å": "1", "in_words": "One Sr has 7 O at 2.27 to 2.46 Å, and lies on a site of Hf, which in the perfect crystal has 7 neighbours at a mean 2.15 Å. One Ta has 7 O at 1.89 to 2.25 Å, and lies on a site of Hf, which in the perfect crystal has 7 neighbours at a mean 2.15 Å. The host's other largest moves are O by 0.31 Å.", "nearest_atoms_Å": ["Sr -1.22 0.18 -1.13", "Ta 1.21 -0.18 1.13", "O -0.33 0.92 1.04", "O 0.75 -0.85 -0.63", "O 0.06 -1.62 1.80", "O 1.90 1.27 2.49", "O 2.31 -1.17 2.71", "O 2.93 -1.24 0.21", "O 2.30 1.37 -0.07", "O -0.03 1.99 -1.85", "O -2.03 -1.35 -2.66", "O -2.48 -1.41 0.18", "O -2.90 1.48 0.03", "O -2.46 1.41 -2.85"]}, "Bader_charges_and_volumes_in_HSE06": "Sr +1.59 e and 14.0 Å³; Ta +3.08 e and 9.0 Å³", "elastic_dipole_eV": {"HSE06": [17.6, 13.1, 8.9, -1.0, 2.1, 2.5], "DD-r²SCAN": [18.2, 13.6, 9.2, -1.0, 2.5, 2.5], "r²SCAN": [17.8, 13.5, 8.9, -1.0, 2.5, 2.4]}, "relaxation_volume_Å3": {"HSE06": 9.6, "DD-r²SCAN": 10.0, "r²SCAN": 10.2}, "relaxation_volume_with_the_Fermi_level_at_the_conduction_band_Å3": {"HSE06": 9.6, "DD-r²SCAN": 8.8, "r²SCAN": 9.3}, "slopes_of_the_formation_energy": {"meV_per_%_of_biaxial_strain": {"(0 0 1)": {"HSE06": -218, "DD-r²SCAN": -223, "r²SCAN": -220}}, "meV_per_%_of_strain_under_uniaxial_stress": {"[1 0 0]": {"HSE06": -104, "DD-r²SCAN": -108, "r²SCAN": -104}}}}, {"charge": -2, "net_spin_μB": 1, "structure_in_HSE06": {"point_group_within_0.04_Å": "1", "in_words": "One Sr has 7 O at 2.28 to 2.47 Å, and lies on a site of Hf, which in the perfect crystal has 7 neighbours at a mean 2.15 Å. One Ta has 7 O at 1.95 to 2.29 Å, and lies on a site of Hf, which in the perfect crystal has 7 neighbours at a mean 2.15 Å. The host's other largest moves are O by 0.35 Å. The largest moments, in μB, are 0.68 on Ta.", "nearest_atoms_Å": ["Sr -1.24 0.18 -1.10", "Ta 1.23 -0.18 1.10", "O 0.79 -0.78 -0.70", "O -0.42 0.94 1.05", "O 0.01 -1.65 1.82", "O 1.85 1.32 2.54", "O 2.31 -1.18 2.73", "O 2.31 1.41 -0.08", "O -0.06 1.99 -1.85", "O 2.98 -1.30 0.14", "O -2.05 -1.35 -2.65", "O -2.51 -1.42 0.19", "O -2.97 1.48 0.02", "O -2.49 1.41 -2.85"]}, "Bader_charges_and_volumes_in_HSE06": "Sr +1.59 e and 14.0 Å³; Ta +2.67 e and 10.5 Å³", "elastic_dipole_eV": {"HSE06": [22.5, 15.3, 9.5, -0.7, 0.6, 2.4], "DD-r²SCAN": [23.9, 15.9, 11.3, -0.8, 0.7, 2.5], "r²SCAN": [22.9, 15.2, 10.6, -0.9, 0.7, 2.4]}, "relaxation_volume_Å3": {"HSE06": 11.8, "DD-r²SCAN": 13.2, "r²SCAN": 13.0}, "relaxation_volume_with_the_Fermi_level_at_the_conduction_band_Å3": {"HSE06": 11.6, "DD-r²SCAN": 10.7, "r²SCAN": 11.3}, "slopes_of_the_formation_energy": {"meV_per_%_of_biaxial_strain": {"(0 0 1)": {"HSE06": -288, "DD-r²SCAN": -289, "r²SCAN": -277}}, "meV_per_%_of_strain_under_uniaxial_stress": {"[1 0 0]": {"HSE06": -151, "DD-r²SCAN": -164, "r²SCAN": -156}}}}], "levels": [{"transition": "(0/-1)", "notes": ["These charges' lowest forms are different centres, on unlike sites, along unlike axes or with their parts exchanged. So this level and its shifts hold only if the defect can move from one to the other."], "above_the_valence_band_eV": {"HSE06": 0.93, "DD-r²SCAN": 1.39, "r²SCAN": 0.29}, "growth_of_its_distance_from_the_valence_band_meV_per_GPa": {"HSE06": -2, "DD-r²SCAN": 7, "r²SCAN": 2}, "growth_of_its_distance_from_the_conduction_band_meV_per_GPa": {"HSE06": 3, "DD-r²SCAN": 1, "r²SCAN": 4}}, {"transition": "(-1/-2)", "above_the_valence_band_eV": {"HSE06": 5.01, "DD-r²SCAN": 5.45, "r²SCAN": 4.27}, "growth_of_its_distance_from_the_valence_band_meV_per_GPa": {"HSE06": 13, "DD-r²SCAN": 20, "r²SCAN": 18}, "growth_of_its_distance_from_the_conduction_band_meV_per_GPa": {"HSE06": -13, "DD-r²SCAN": -12, "r²SCAN": -12}}], "agreement_of_the_methods": "Each of the defect's volumes and slopes has 3 methods. Of the 14 that aren't close to zero, they differ on the sign of 1 (the shift of (0/-1) from the valence band), and their range is a median 8% of the largest size. They differ on the order of the charges' volumes.", "series_in_HSE06": {"hydrostatic_pressure": {"volume_change_%": [-1.5, 0.0, 1.5], "pressure_GPa": [3.05, 0.0, -3.16], "band_gap_eV": [5.732, 5.718, 5.723], "charge_0": {"change_in_formation_energy_meV": [178, 0, -213], "mean_distance_from_Sr_to_its_7_nearest_O_Å": [2.375, 2.391, 2.411], "mean_distance_from_Ta_to_its_3_nearest_O_Å": [1.958, 1.959, 1.959]}, "charge_-1": {"change_in_formation_energy_meV": [188, 0, -190], "mean_distance_from_Sr_to_its_7_nearest_O_Å": [2.362, 2.375, 2.39], "mean_distance_from_Ta_to_its_4_nearest_O_Å": [1.969, 1.973, 1.977]}, "charge_-2": {"change_in_formation_energy_meV": [239, 0, -224], "mean_distance_from_Sr_to_its_7_nearest_O_Å": [2.366, 2.377, 2.391], "mean_distance_from_Ta_to_its_4_nearest_O_Å": [2.032, 2.037, 2.045]}, "(0/-1)_between_different_centres_above_the_valence_band_eV": [0.938, 0.929, 0.952], "(-1/-2)_above_the_valence_band_eV": [5.065, 5.014, 4.98]}, "biaxial_strain_on_(0 0 1)": {"strain_%": [-2.0, -1.0, 0.0, 1.0, 2.0], "stress_GPa": [-8.91, -4.41, 0.0, 4.24, 8.28], "volume_change_per_unit_strain": 1.08, "band_gap_eV": [5.882, 5.782, 5.718, 5.67, 5.63], "rise_of_the_valence_top_beyond_its_mean_slope_meV": [-37, -8, 0, -7, -28], "charge_0": {"change_in_formation_energy_meV": [308, 160, 0, -166, -339], "mean_distance_from_Sr_to_its_7_nearest_O_Å": [2.368, 2.379, 2.391, 2.403, 2.417], "mean_distance_from_Ta_to_its_3_nearest_O_Å": [1.937, 1.948, 1.959, 1.97, 1.978]}, "charge_-1": {"change_in_formation_energy_meV": [429, 218, 0, -216, -432], "mean_distance_from_Sr_to_its_7_nearest_O_Å": [2.355, 2.364, 2.375, 2.387, 2.399], "mean_distance_from_Ta_to_its_4_nearest_O_Å": [1.964, 1.968, 1.973, 1.978, 1.982]}, "charge_-2": {"change_in_formation_energy_meV": [617, 298, 0, -280, -543], "mean_distance_from_Sr_to_its_7_nearest_O_Å": [2.355, 2.366, 2.377, 2.389, 2.402], "mean_distance_from_Ta_to_its_4_nearest_O_Å": [2.022, 2.029, 2.037, 2.046, 2.054]}, "(0/-1)_between_different_centres_above_the_valence_band_eV": [1.049, 0.987, 0.929, 0.878, 0.836], "(-1/-2)_above_the_valence_band_eV": [5.201, 5.094, 5.014, 4.95, 4.902]}, "uniaxial_stress_along_[1 0 0]": {"strain_%": [-1.0, 0.0, 1.0], "stress_GPa": [-2.48, 0.0, 2.59], "volume_change_per_unit_strain": 0.49, "band_gap_eV": [5.737, 5.718, 5.7], "charge_0": {"change_in_formation_energy_meV": [24, 0, -35], "mean_distance_from_Sr_to_its_7_nearest_O_Å": [2.386, 2.391, 2.396], "mean_distance_from_Ta_to_its_3_nearest_O_Å": [1.957, 1.959, 1.961]}, "charge_-1": {"change_in_formation_energy_meV": [101, 0, -108], "mean_distance_from_Sr_to_its_7_nearest_O_Å": [2.372, 2.375, 2.379], "mean_distance_from_Ta_to_its_4_nearest_O_Å": [1.973, 1.973, 1.973]}, "charge_-2": {"change_in_formation_energy_meV": [149, 0, -155], "mean_distance_from_Sr_to_its_7_nearest_O_Å": [2.375, 2.377, 2.381], "mean_distance_from_Ta_to_its_4_nearest_O_Å": [2.036, 2.037, 2.039]}, "(0/-1)_between_different_centres_above_the_valence_band_eV": [1.005, 0.929, 0.856], "(-1/-2)_above_the_valence_band_eV": [5.062, 5.014, 4.967]}}, "run_times": ["HSE06 relaxation and search for lower states of the perfect supercell, in the DFT code (144 atoms): 42 s on one H200.", "HSE06 relaxation and search for lower states, in the DFT code, 3 runs (144 atoms): 47 to 77 s each on one H100.", "HSE06 relaxations and searches for lower states under strain of the perfect supercell, in the DFT code, 2 runs (144 atoms): 76 to 92 s each on one H200.", "HSE06 relaxations and searches for lower states under strain of the perfect supercell, in the DFT code (144 atoms): 138 s on one H100.", "HSE06 relaxations and searches for lower states under strain, in the DFT code, 3 runs (144 atoms): 276 to 408 s each on one H100.", "DD-r²SCAN relaxation and search for lower states of the perfect supercell, in the DFT code (144 atoms): 56 s on one H200.", "DD-r²SCAN relaxation and search for lower states, in the DFT code, 3 runs (144 atoms): 59 to 94 s each on one H100.", "r²SCAN relaxation and search for lower states of the perfect supercell, in the DFT code (144 atoms): 178 s on 16 vCPUs (AMD EPYC).", "r²SCAN relaxation and search for lower states, in the DFT code, 3 runs (144 atoms): 290 to 414 s each on 16 vCPUs (AMD EPYC 9755, Intel Xeon 6975P-C)."]}